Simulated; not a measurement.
{"material": "Cmc2₁ MoP₂(111) on Fm-3m HfO₂(110)", "family": "metals on semiconductors and insulators", "design": {"substrate": "HfO2 Fm-3m", "film": "MoP2", "fit": 1}, "method": "One abrupt interface between two stoichiometric slabs in vacuum, at 0 K, with the film strained to the substrate. Indices are on the axes of each space group's standard setting. Each crystal was relaxed beforehand in r²SCAN+rVV10 in VASP. The learned potential PET-MAD ranked its faces and endings, and with D3 chose the arrangement, and but for magnetic metals and some other magnets set the film's thinning and inner displacements and each slab's far face, which DFT holds as they are. r²SCAN+rVV10 in our DFT code (PAW, 480 eV, dipole correction) relaxed up to 6 Å on each side of the interface, and the same atoms of each slab alone, for up to three pairs of endings. The values are those of the pair with the highest work of separation less the cost of its two cuts, which is the potential's less what the bare slabs gain in DFT. Band edges are those of the unstrained bulk crystals in HSE06, plus any spin–orbit shift from r²SCAN in VASP, lined up by the atoms' potentials in each slab's middle, and followed to the interface along any field there.", "check_against_measurements": {"summary": "The barriers were compared with published measurements on 249 pairs, whatever face was measured and with a pair's two barriers related by its measured gap, and were 0.45 eV off for electrons and 0.53 for holes (root mean square), with the largest misses on wide gaps. Their differences between two substrates under one metal beat predicting none, though for electrons only narrowly without the gaps of over 5 eV, but those between two metals on one substrate didn't: they were 0.44 eV off against 0.38, though 70% of those measured at 0.2 eV or more had the right sign. The works were compared with those of 62 pairs, mostly from liquid drops on ceramics or glass and then raised by 28% (the median by which the solid metals' calculated surface energies exceed their liquids' measured surface tensions), and were 0.76 J/m² too high on average, most of all on nitrides, SiC and diamond, and their differences were worse than predicting none (1.04 against 0.54 J/m²). The dipole is unchecked. Where two metals' barriers were calculated to differ by 0.65 eV or more, the measured difference was typically a third of that, so a ranking of metals is the calculation's, and may not hold in real contacts. The 25 electron barriers that were calculated at 0.6 eV or less, with 1.5 eV or more for holes, were 0.5 eV too low on average. About a fifth of the library was added after this comparison: most of its magnets, ordered alloys and semimetals, every crystal of over 24 atoms, and those with Pr, Nd or a noble gas. Eleven electron barriers with those metals, seven of them Cr's, were then 0.77 eV off, or 0.43 without Cr on BN, which was 2.2 eV too low. Three more were stopped unfinished.", "properties": {"electron barrier": {"bar": "missed, with an error in a change of substrate of 0.63 eV, against a bar of 0.40 and 1.31 for predicting no change", "least_change_taken_as_resolved": "0.65 eV"}, "hole barrier": {"bar": "missed, with an error in a change of substrate of 0.80 eV, against a bar of 0.40 and 1.71 for predicting no change", "least_change_taken_as_resolved": "0.8 eV"}}, "failed": {"a barrier's change between two metals on one substrate": "an error of 0.44 eV, against a bar of 0.40 and 0.38 for predicting no change", "work of separation": "an error in a change of 1.04 J/m², against a bar of 0.45 and 0.54 for predicting no change"}}, "known_limit": "Against measurements of liquid metals on crystals with a gap, this method's works of separation did worse than predicting no change. They are those of ideal, clean faces, and can be many times the measured ones, above all on diamond, SiC and nitrides. Our DFT code often warns that a k-mesh, which is shifted off Γ, lacks the crystal's symmetry. For 107 bulk crystals with that warning, the HSE06 gaps were within 0.1 eV of VASP's. Its effect on the slabs is untested.", "warnings": ["Nothing tests how far the two crystals would react in time, or whether this interface could be grown. Other faces, endings or oxygen contents can give very different values."], "caution": "Some of these results are doubtful; see the notes after them.", "substrate": {"formula": "HfO2", "space_group": "Fm-3m", "lattice_lengths_A": [5.038, 5.038, 5.038], "face": "(110)", "cells_in_the_ending": 1, "outer_planes_before_relaxing": "HfO₂, HfO₂ at 1.8 Å", "on_the_relaxed_bare_face": "each element's outermost atom lies at a depth of 0.0 Å for O and 0.3 Å for Hf", "hse06_gap_eV": 5.43, "r2scan_rvv10_gap_without_spin_orbit_coupling_eV": 4.29, "spin_orbit_coupling_included": true, "bare_ionisation_energy_eV": 6.61, "bare_electron_affinity_eV": 1.18}, "film": {"formula": "MoP2", "space_group": "Cmc2_1", "lattice_lengths_A": [3.156, 11.183, 4.99], "face": "(111)", "cells_in_the_ending": 1, "outer_planes_before_relaxing": "MoP₂, P at 0.5 Å, Mo at 1.0 Å, P at 1.4 Å", "on_the_relaxed_bare_face": "each element's outermost atom lies at a depth of 0.0 Å for P and 0.3 Å for Mo", "note": "The lattice lengths are the unstrained crystal's, and the bare levels the strained film's.", "bare_work_function_eV": 4.87}, "fit": "2 cells of MoP₂(111) on 4 of HfO₂(110), with [10-1] along [1-1-2], in 71.8 Å² and 192 atoms; the film is strained by +5.0% and +0.8% in the plane and −0.9% along its normal", "values": {"electron_barrier_eV": 2.0, "hole_barrier_eV": 3.43, "work_of_separation_J_per_m2": 1.3, "shortest_distance_across_A": 1.67, "interface_dipole_eV": 1.69}, "standard_errors": {}, "definitions": {"electron_barrier_eV": "The substrate's conduction edge less the Fermi level.", "hole_barrier_eV": "The Fermi level less the substrate's valence edge.", "work_of_separation_J_per_m2": "The energy to part the interface into two relaxed slabs, with the film still strained.", "shortest_distance_across_A": "The shortest distance between an atom of the substrate and one of the film.", "interface_dipole_eV": "How far joining raises the film's levels against the substrate's, from where a common vacuum level puts them."}, "search": ["the learned potential PET-MAD, with D3's dispersion, relaxed 32 placings, and has a work of separation of 1.38 J/m² for this one", "HfO₂ ends, before relaxing and in one cell of its face, in HfO₂, HfO₂ at 1.8 Å", "MoP₂ ends, before relaxing and in one cell of its face, in MoP₂, P at 0.5 Å, Mo at 1.0 Å, P at 1.4 Å"], "other_endings": [], "bonding": "shortest distance across 1.67 Å (P–O, the film's atom first); contacts within 1.17 times their covalent radii and 0.7 Å of both atoms' shortest: P–O 1.4 per nm² at 1.67 Å, Mo–O 2.8 per nm² at 1.99–2.22 Å, P–Hf 7.0 per nm² at 2.70–3.18 Å, Mo–Hf 1.4 per nm² at 3.38 Å", "structure": {"cell_A": [[3.562, 5.038, 0.0], [-10.687, 5.038, 0.0], [0.0, 0.0, 44.8]], "symbols": "Hf O O Hf O O Hf O O Hf O O Hf O O Hf O O Hf O O Hf O O Hf O O Hf O O Hf O O Hf O O Hf O O Hf O O Hf O O Hf O O Hf O O Hf O O Hf O O Hf O O Hf O O Hf O O Hf O O Hf O O Hf O O Hf O O Hf O O Hf O O Hf O O Hf O O Hf O O Hf O O Hf O O Hf O O Hf O O Hf O O Hf O O Hf O O Hf O O Hf O O Hf O O Hf O O Hf O O Hf O O P Mo P P Mo P P Mo P P Mo P P Mo P P Mo P P Mo P P Mo P P Mo P P Mo P P Mo P P Mo P P Mo P P Mo P P Mo P P Mo P P Mo P P Mo P P Mo P P Mo P", "substrate_atoms": 132, "positions_from_the_learned_potential_A": [[-3.56, 5.03, 6.81], [-5.34, 6.25, 6.55], [-5.34, 8.86, 6.55], [-5.34, 7.55, 8.2], [-7.12, 3.76, 8.38], [-7.12, 6.3, 8.38], [-7.13, 5.04, 10.23], [-5.34, 6.3, 10.16], [-5.34, 8.82, 10.16], [-5.34, 7.56, 11.94], [-7.12, 8.82, 11.94], [-3.56, 6.3, 11.94], [-7.12, 5.04, 13.72], [-5.34, 6.3, 13.72], [-5.34, 8.82, 13.72], [-5.34, 7.56, 15.5], [-7.12, 8.82, 15.5], [-7.12, 6.3, 15.5], [-7.12, 5.04, 17.29], [-5.34, 6.3, 17.29], [-5.34, 8.82, 17.29], [-5.34, 7.56, 19.07], [-7.12, 8.82, 19.07], [-7.12, 6.3, 19.07], [-7.1, 5.0, 20.77], [-5.37, 6.2, 20.88], [-5.37, 8.75, 20.81], [-5.42, 7.65, 22.55], [-7.15, 8.93, 22.56], [-7.16, 6.38, 22.89], [-7.22, 4.87, 24.31], [-5.57, 6.16, 25.15], [-5.38, 8.72, 24.27], [0.0, 5.03, 6.81], [-1.78, 6.25, 6.55], [-5.34, 3.82, 6.55], [-1.78, 7.55, 8.2], [-3.56, 3.76, 8.38], [-3.56, 6.3, 8.38], [-3.56, 5.04, 10.23], [-1.78, 6.3, 10.16], [-5.34, 3.78, 10.16], [-5.34, 2.52, 11.94], [-7.12, 3.78, 11.94], [-0.0, 6.3, 11.94], [-3.56, 5.04, 13.72], [-1.78, 6.3, 13.72], [-5.34, 3.78, 13.72], [-1.78, 7.56, 15.5], [-7.12, 3.78, 15.5], [-3.56, 6.3, 15.5], [-3.56, 5.04, 17.29], [-1.78, 6.3, 17.29], [-5.34, 3.78, 17.29], [-5.34, 2.52, 19.07], [-7.12, 3.78, 19.07], [-3.56, 6.3, 19.07], [-3.59, 4.95, 20.83], [-1.9, 6.19, 20.94], [-5.27, 3.65, 20.93], [-1.91, 7.4, 22.77], [-7.18, 3.81, 22.5], [-3.8, 6.4, 22.89], [-3.7, 5.0, 24.47], [-1.77, 5.88, 24.29], [-5.42, 3.79, 24.24], [-7.12, 5.03, 6.81], [-8.91, 6.25, 6.55], [1.78, 3.82, 6.55], [-8.9, 7.55, 8.2], [-7.12, 8.8, 8.38], [0.0, 1.26, 8.38], [3.56, 5.04, 10.23], [-8.91, 6.3, 10.16], [1.78, 3.78, 10.16], [1.78, 2.52, 11.94], [-0.0, 3.78, 11.94], [-7.12, 6.3, 11.94], [-0.0, 0.0, 13.72], [-8.91, 6.3, 13.72], [1.78, 3.78, 13.72], [1.78, 2.52, 15.5], [-0.0, 3.78, 15.5], [-0.0, 1.26, 15.5], [0.0, 0.0, 17.29], [-8.91, 6.3, 17.29], [1.78, 3.78, 17.29], [1.78, 2.52, 19.07], [-0.0, 3.78, 19.07], [-0.0, 1.26, 19.07], [-10.6, 5.08, 20.81], [-8.84, 6.23, 20.84], [1.64, 3.72, 20.93], [1.8, 2.66, 22.69], [-0.16, 3.84, 22.85], [0.31, 1.27, 22.82], [-7.07, 10.02, 24.43], [-8.78, 5.97, 25.2], [1.87, 3.74, 24.44], [-7.12, 10.07, 6.81], [-1.78, 1.21, 6.55], [-1.78, 3.82, 6.55], [-1.78, 2.52, 8.2], [0.0, 3.76, 8.38], [0.0, 6.3, 8.38], [-0.0, 5.04, 10.23], [-1.78, 1.26, 10.16], [-1.78, 3.78, 10.16], [-1.78, 2.52, 11.94], [-3.56, 3.78, 11.94], [-0.0, 1.26, 11.94], [-0.0, 5.04, 13.72], [-1.78, 1.26, 13.72], [-1.78, 3.78, 13.72], [-1.78, 2.52, 15.5], [-3.56, 3.78, 15.5], [-0.0, 6.3, 15.5], [-0.0, 5.04, 17.29], [-1.78, 1.26, 17.29], [-1.78, 3.78, 17.29], [-1.78, 2.52, 19.07], [-3.56, 3.78, 19.07], [-0.0, 6.3, 19.07], [-0.07, 5.03, 20.82], [-1.69, 1.2, 20.96], [-1.73, 3.7, 20.8], [-1.8, 2.48, 22.6], [-3.28, 3.94, 22.71], [-0.03, 6.42, 22.57], [0.2, 5.15, 24.37], [-1.68, 1.22, 24.22], [-2.87, 3.39, 25.24], [-1.98, 2.29, 38.25], [-0.83, 4.27, 37.79], [1.67, 4.49, 37.52], [-0.42, 6.72, 37.48], [-0.13, 1.21, 37.14], [-3.15, 4.88, 37.12], [-0.58, 3.28, 35.75], [0.72, 5.49, 35.43], [-0.35, 0.44, 34.92], [-2.44, 2.8, 34.68], [1.44, 2.34, 34.65], [-1.6, 5.92, 34.47], [0.97, 4.34, 33.25], [-1.29, 1.51, 32.89], [-4.14, 4.05, 32.33], [-0.86, 3.89, 32.14], [-2.37, 5.93, 32.09], [-3.61, 1.98, 31.89], [2.52, 5.42, 30.69], [0.24, 2.57, 30.33], [-2.6, 5.12, 29.78], [0.68, 4.94, 29.58], [-0.85, 6.98, 29.54], [-2.07, 3.05, 29.35], [0.48, 1.49, 28.09], [1.74, 3.68, 27.84], [-1.12, 6.17, 27.21], [-1.42, 0.97, 27.13], [-2.86, 2.86, 27.07], [-0.48, 4.1, 26.8], [-7.32, 4.81, 38.25], [-6.17, 6.79, 37.79], [-3.67, 7.01, 37.52], [-5.76, 9.24, 37.48], [-5.48, 3.73, 37.14], [-8.49, 7.4, 37.12], [-5.92, 5.8, 35.75], [-4.62, 8.01, 35.43], [-5.7, 2.95, 34.92], [-7.78, 5.31, 34.68], [-3.91, 4.85, 34.65], [-6.94, 8.44, 34.47], [-4.37, 6.86, 33.25], [-6.63, 4.03, 32.89], [-9.49, 6.57, 32.33], [-6.21, 6.41, 32.14], [-7.71, 8.45, 32.09], [-8.95, 4.5, 31.89], [-2.84, 7.94, 30.68], [-5.11, 5.08, 30.3], [-7.95, 7.63, 29.79], [-4.68, 7.45, 29.56], [-6.2, 9.47, 29.5], [-7.41, 5.57, 29.35], [-4.85, 3.98, 28.01], [-3.61, 6.19, 27.84], [-6.5, 8.69, 27.11], [-6.88, 3.51, 27.09], [-8.25, 5.38, 27.13], [-5.89, 6.48, 26.75]], "relaxed_positions_A": [[-3.56, 5.03, 6.81], [-5.34, 6.25, 6.55], [-5.34, 8.86, 6.55], [-5.34, 7.55, 8.2], [-7.12, 3.76, 8.38], [-7.12, 6.3, 8.38], [-7.13, 5.04, 10.23], [-5.34, 6.3, 10.16], [-5.34, 8.82, 10.16], [-5.34, 7.56, 11.94], [-7.12, 8.82, 11.94], [-3.56, 6.3, 11.94], [-7.12, 5.04, 13.72], [-5.34, 6.3, 13.72], [-5.34, 8.82, 13.72], [-5.34, 7.56, 15.5], [-7.12, 8.82, 15.5], [-7.12, 6.3, 15.5], [-7.12, 5.04, 17.29], [-5.34, 6.3, 17.29], [-5.34, 8.82, 17.29], [-5.34, 7.56, 19.07], [-7.12, 8.82, 19.07], [-7.12, 6.3, 19.07], [-7.12, 5.01, 20.79], [-5.35, 6.13, 20.84], [-5.43, 8.65, 20.84], [-5.44, 7.58, 22.58], [-7.22, 8.91, 22.61], [-7.19, 6.33, 22.7], [-7.2, 4.85, 24.21], [-5.69, 6.24, 24.94], [-5.35, 8.74, 24.22], [0.0, 5.03, 6.81], [-1.78, 6.25, 6.55], [-5.34, 3.82, 6.55], [-1.78, 7.55, 8.2], [-3.56, 3.76, 8.38], [-3.56, 6.3, 8.38], [-3.56, 5.04, 10.23], [-1.78, 6.3, 10.16], [-5.34, 3.78, 10.16], [-5.34, 2.52, 11.94], [-7.12, 3.78, 11.94], [0.0, 6.3, 11.94], [-3.56, 5.04, 13.72], [-1.78, 6.3, 13.72], [-5.34, 3.78, 13.72], [-1.78, 7.56, 15.5], [-7.12, 3.78, 15.5], [-3.56, 6.3, 15.5], [-3.56, 5.04, 17.29], [-1.78, 6.3, 17.29], [-5.34, 3.78, 17.29], [-5.34, 2.52, 19.07], [-7.12, 3.78, 19.07], [-3.56, 6.3, 19.07], [-3.6, 4.93, 20.85], [-1.87, 6.12, 20.95], [-5.26, 3.58, 20.89], [-1.91, 7.36, 22.77], [-7.17, 3.75, 22.45], [-3.82, 6.38, 22.88], [-3.69, 4.99, 24.49], [-1.78, 5.87, 24.26], [-5.43, 3.8, 24.22], [-7.12, 5.03, 6.81], [-8.91, 6.25, 6.55], [1.78, 3.82, 6.55], [-8.9, 7.55, 8.2], [-7.12, 8.8, 8.38], [0.0, 1.26, 8.38], [3.56, 5.04, 10.23], [-8.91, 6.3, 10.16], [1.78, 3.78, 10.16], [1.78, 2.52, 11.94], [0.0, 3.78, 11.94], [-7.12, 6.3, 11.94], [0.0, 0.0, 13.72], [-8.91, 6.3, 13.72], [1.78, 3.78, 13.72], [1.78, 2.52, 15.5], [0.0, 3.78, 15.5], [0.0, 1.26, 15.5], [0.0, 0.0, 17.29], [-8.91, 6.3, 17.29], [1.78, 3.78, 17.29], [1.78, 2.52, 19.07], [0.0, 3.78, 19.07], [0.0, 1.26, 19.07], [-10.62, 5.08, 20.83], [-8.85, 6.08, 20.68], [1.58, 3.57, 20.99], [1.77, 2.65, 22.94], [-0.14, 3.88, 22.97], [0.29, 1.29, 22.63], [-7.03, 10.06, 24.34], [-8.84, 6.14, 24.84], [1.87, 3.82, 24.58], [-7.12, 10.07, 6.81], [-1.78, 1.21, 6.55], [-1.78, 3.82, 6.55], [-1.78, 2.52, 8.2], [0.0, 3.76, 8.38], [0.0, 6.3, 8.38], [-0.0, 5.04, 10.23], [-1.78, 1.26, 10.16], [-1.78, 3.78, 10.16], [-1.78, 2.52, 11.94], [-3.56, 3.78, 11.94], [0.0, 1.26, 11.94], [0.0, 5.04, 13.72], [-1.78, 1.26, 13.72], [-1.78, 3.78, 13.72], [-1.78, 2.52, 15.5], [-3.56, 3.78, 15.5], [0.0, 6.3, 15.5], [0.0, 5.04, 17.29], [-1.78, 1.26, 17.29], [-1.78, 3.78, 17.29], [-1.78, 2.52, 19.07], [-3.56, 3.78, 19.07], [0.0, 6.3, 19.07], [-0.01, 5.0, 20.9], [-1.74, 1.12, 20.95], [-1.68, 3.62, 20.82], [-1.81, 2.54, 22.67], [-3.31, 3.97, 22.64], [-0.0, 6.44, 22.62], [0.24, 5.27, 24.48], [-1.54, 1.23, 24.2], [-2.89, 3.24, 24.94], [-2.18, 2.28, 38.1], [-1.03, 4.27, 37.63], [1.47, 4.49, 37.36], [-0.62, 6.71, 37.33], [-0.34, 1.2, 36.98], [-3.35, 4.88, 36.96], [-0.78, 3.27, 35.59], [0.52, 5.48, 35.28], [-0.56, 0.43, 34.76], [-2.64, 2.79, 34.53], [1.23, 2.33, 34.49], [-1.8, 5.92, 34.31], [0.77, 4.33, 33.1], [-1.49, 1.5, 32.73], [-4.35, 4.04, 32.17], [-1.07, 3.88, 31.99], [-2.57, 5.92, 31.94], [-3.81, 1.98, 31.73], [2.3, 5.41, 30.55], [0.04, 2.55, 30.17], [-2.81, 5.1, 29.64], [0.45, 4.92, 29.46], [-1.08, 6.98, 29.39], [-2.29, 3.03, 29.2], [0.32, 1.48, 27.86], [1.54, 3.64, 27.64], [-1.29, 6.21, 27.03], [-1.71, 0.96, 27.13], [-3.03, 2.86, 26.9], [-0.7, 4.09, 26.72], [-7.53, 4.8, 38.1], [-6.38, 6.78, 37.63], [-3.87, 7.01, 37.36], [-5.96, 9.23, 37.33], [-5.68, 3.72, 36.98], [-8.7, 7.39, 36.96], [-6.13, 5.79, 35.59], [-4.83, 8.0, 35.28], [-5.9, 2.95, 34.76], [-7.99, 5.31, 34.53], [-4.11, 4.85, 34.49], [-7.15, 8.43, 34.31], [-4.57, 6.85, 33.1], [-6.84, 4.02, 32.73], [-9.69, 6.56, 32.17], [-6.41, 6.4, 31.99], [-7.91, 8.44, 31.94], [-9.15, 4.5, 31.73], [-3.05, 7.95, 30.52], [-5.31, 5.07, 30.16], [-8.17, 7.62, 29.63], [-4.9, 7.44, 29.42], [-6.43, 9.46, 29.32], [-7.61, 5.56, 29.17], [-4.99, 3.98, 27.83], [-3.75, 6.17, 27.66], [-6.64, 8.72, 26.95], [-7.04, 3.52, 26.97], [-8.4, 5.45, 26.91], [-6.0, 6.56, 26.55]], "largest_force_eV_per_A": 0.076}, "notes_on_the_results": {"warnings": ["The joined cell has rearranged, moving an atom of O in HfO₂ by 1.3 Å, and another search could end elsewhere."]}, "run_times": ["structure search with the learned potential PET-MAD and D3 (192 atoms): 613 s on 16 vCPUs (AMD EPYC).", "r²SCAN+rVV10 potentials and edges of a bulk crystal in our DFT code (3 atoms): 7 s on 16 vCPUs (Intel Xeon).", "HSE06 band edges of a bulk crystal in our DFT code (3 atoms): 8 s on 16 vCPUs (Intel Xeon).", "r²SCAN+rVV10 relaxation of a slab in our DFT code, 3 runs (60 to 192 atoms): 216 to 3,101 s each on 16 vCPUs (Intel Xeon).", "r²SCAN+rVV10 single point of a slab in our DFT code (192 atoms): 587 s on 60 vCPUs (Intel Xeon).", "r²SCAN+rVV10 single point of a slab in our DFT code, 2 runs (60 to 132 atoms): 87 to 248 s each on 16 vCPUs (Intel Xeon)."]}